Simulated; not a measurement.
{"formula": "LuCrPoO6", "space_group": "P-31c", "property": "band gap", "method": {"name": "HSE06, without phonons or spin–orbit coupling, but for the values that name the coupling", "program": "dft", "known_error": "In our tests on 44 magnetic insulators of 3d metals, HSE06 missed the measured gap, mostly an edge of absorption, by 0.7 eV on average, and was usually too wide."}, "notes": ["Whether the gap is direct is judged in the zone of the magnetic cell, which is twice as large as the crystal's primitive cell and folds its bands.", "That is with the moments along c, and is only an estimate, since a magnet's band edges may be other states in the two methods.", "The remaining notes are on the crystal's structure and ground state.", "Nearly all the compounds of Po from which the hull is built are copies of like elements' compounds, so a missing competing phase is likelier than usual.", "r²SCAN can choose the wrong magnetic order, or give one to a crystal that really has none."], "caution": "The crystal's structure or ground state is in some doubt; see the notes after the results.", "structure": {"cell": {"a": 5.243, "c": 9.454}, "sites": [["Lu", "2b", 0, 0, 0], ["Cr", "2c", "1/3", "2/3", 0.25], ["Po", "2d", "2/3", "1/3", 0.25], ["O", "12i", -0.0204, 0.3418, 0.6354]], "relaxed_in": "r²SCAN", "starting_structure": "a guess, made by putting other elements into another crystal's structure, with its cell estimated from like compounds, by learned potentials and a fit to DFT's volumes"}, "values": {"band_gap_eV": 1.8, "gap_type": "indirect", "least_direct_gap_eV": 1.96, "band_gap_with_spin_orbit_eV": 1.82}, "ground_state": {"method": "r²SCAN", "program": "dft", "energy_above_hull_meV_per_atom": 130, "band_gap_eV": 0.63, "band_gap_with_spin_orbit_eV": 0.65, "magnetic_order": "antiferromagnetic"}, "notes_on_the_results": {"notes": ["The gap with spin–orbit coupling is HSE06's, plus the 0.02 eV that the coupling adds to the gap in r²SCAN on this structure.", "The coupling changes the ground state's gap by at most a third, and on average narrows its direct gaps by under a third of the least one, so the bands are taken not to be inverted by it.", "The remaining notes are on the crystal's structure and ground state.", "A non-collinear magnetic order, of which none was calculated, is likely to be lower.", "The ground state's band edges weren't searched for again with spin–orbit coupling, so its gap with that may be too wide."]}, "run_times": {"this_property": ["HSE06 single point with band energies (36 atoms, 16 k-points, bands at 7 k-points, spin-polarised): 3.0 min on 32 vCPUs (Intel Xeon)."]}}